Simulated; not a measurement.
{"material": "R-3m CuRhO₂(10-14) on F-43m BAs(110)", "family": "junctions of semiconductors and insulators", "design": {"substrate": "BAs", "film": "CuRhO2", "fit": 1}, "method": "One abrupt interface between two stoichiometric slabs in vacuum, at 0 K, with the film strained to the substrate. Indices are on the axes of each space group's standard setting. Each crystal was relaxed beforehand in r²SCAN+rVV10 in VASP. The learned potential PET-MAD ranked its faces and endings, and with D3 chose the arrangement, and but for magnetic metals and some other magnets set the film's thinning and inner displacements and each slab's far face, which DFT holds as they are. r²SCAN+rVV10 in our DFT code (PAW, 480 eV, dipole correction) relaxed up to 6 Å on each side of the interface, and the same atoms of each slab alone, for up to three pairs of endings. The values are those of the pair with the highest work of separation less the cost of its two cuts, which is the potential's less what the bare slabs gain in DFT. That pair's bare film is then compared, by its shape, with a table, made once beforehand, of the substrates that this library's calculations relaxed for the same cut of its face. Here the most like of them lies clearly above the lowest in a cell that tiles this one, of those with no more paired anions. So the film is also started from that lowest slab, strained to fit, and relaxed and run in the same way as the search's. It ends 0.29 J/m² lower, so the work of separation, the film's bare levels and the dipole are that film's. The field that carries the film's band edges to the interface in the joined cell is still fitted with the search's own film. Band edges are those of the unstrained bulk crystals in HSE06, plus any spin–orbit shift, lined up by the atoms' potentials in each slab's middle, and followed to the interface along any field there. The spin–orbit shifts of BAs and CuRhO₂ are from r²SCAN in VASP.", "check_against_measurements": {"summary": "The valence offsets were compared with published measurements on 103 pairs, whatever face was measured, and the conduction offsets on 40, many of them derived from measured gaps. They were 0.91 and 0.93 eV off (root mean square). Half of the valence offsets were within 0.38 eV, but 19 missed by over 1 eV, and the worst by 3.9 eV. Sorted afterwards, those with a face that is said to be made neutral by a partly filled plane, or with a warning of a field, did no better than predicting no change, and those with a gap of over 6 eV were about 1.2 eV off. The work and the dipole are unchecked. About a fifth of the library was added after this comparison: most of its magnets, ordered alloys and semimetals, every crystal of over 24 atoms, and those with Pr, Nd or a noble gas.", "properties": {"valence offset": {"bar": "missed, with a mean error in a change of 0.92 eV, against a bar of 0.35 and 1.76 for predicting no change", "least_change_taken_as_resolved": "0.95 eV"}, "conduction offset": {"bar": "missed, with a mean error in a change of 0.70 eV, against a bar of 0.35 and 1.42 for predicting no change", "least_change_taken_as_resolved": "0.95 eV"}}}, "known_limit": "Our DFT code often warns that a k-mesh, which is shifted off Γ, lacks the crystal's symmetry. For 107 bulk crystals with that warning, the HSE06 gaps were within 0.1 eV of VASP's. Its effect on the slabs is untested.", "warnings": ["Nothing tests how far the two crystals would react in time, or whether this interface could be grown. Other faces, endings or oxygen contents can give very different values."], "caution": "Some of these results are doubtful; see the notes after them.", "substrate": {"formula": "BAs", "space_group": "F-43m", "lattice_lengths_A": [4.78, 4.78, 4.78], "face": "(110)", "cells_in_the_ending": 1, "outer_planes_before_relaxing": "BAs, BAs at 1.7 Å", "on_the_relaxed_bare_face": "each element's outermost atom lies at a depth of 0.0 Å for As and 0.5 Å for B", "hse06_gap_eV": 1.75, "r2scan_rvv10_gap_without_spin_orbit_coupling_eV": 1.34, "spin_orbit_coupling_included": true, "bare_ionisation_energy_eV": 5.45, "bare_electron_affinity_eV": 3.7}, "film": {"formula": "CuRhO2", "space_group": "R-3m", "lattice_lengths_A": [3.072, 3.072, 17.074], "face": "(10-14)", "cells_in_the_ending": 1, "outer_planes_before_relaxing": "O, CuRh at 1.3 Å, O at 2.3 Å, O at 2.6 Å", "on_the_relaxed_bare_face": "each element's outermost atom lies at a depth of 0.0 Å for O, 0.8 Å for Cu and 0.9 Å for Rh", "note": "The lattice lengths are the unstrained crystal's, and the bare levels the strained film's.", "hse06_gap_eV": 2.27, "r2scan_rvv10_gap_without_spin_orbit_coupling_eV": 1.0, "spin_orbit_coupling_included": true, "bare_ionisation_energy_eV": 6.77, "bare_electron_affinity_eV": 4.5}, "fit": "3 cells of CuRhO₂(10-14) on 4 of BAs(110), with [20-2-1] along [1-10], in 64.6 Å² and 232 atoms; the film is strained by +3.8% and +0.8% in the plane and −2.6% along its normal", "values": {"valence_offset_eV": -0.63, "conduction_offset_eV": -0.11, "work_of_separation_J_per_m2": 1.52, "shortest_distance_across_A": 1.37, "interface_dipole_eV": 0.69, "alignment": "between types I and II, as the two conduction edges are nearly level"}, "standard_errors": {}, "definitions": {"valence_offset_eV": "The film's valence edge less the substrate's.", "conduction_offset_eV": "The film's conduction edge less the substrate's.", "work_of_separation_J_per_m2": "The energy to part the interface into two relaxed slabs, with the film still strained.", "shortest_distance_across_A": "The shortest distance between an atom of the substrate and one of the film.", "interface_dipole_eV": "How far joining raises the film's levels against the substrate's, from where a common vacuum level puts them."}, "search": ["the learned potential PET-MAD, with D3's dispersion, relaxed 32 placings, and has a work of separation of 1.90 J/m² for this one, against its own bare slabs", "BAs ends, before relaxing and in one cell of its face, in BAs, BAs at 1.7 Å", "CuRhO₂ ends, before relaxing and in one cell of its face, in O, CuRh at 1.3 Å, O at 2.3 Å, O at 2.6 Å"], "other_endings": [], "bonding": "shortest distance across 1.37 Å (O–B, the film's atom first); contacts within 1.17 times their covalent radii and 0.7 Å of both atoms' shortest: O–B 3.1 per nm² at 1.37–1.40 Å, O–As 1.5 per nm² at 1.78 Å, Cu–B 1.5 per nm² at 2.22 Å, Cu–As 4.6 per nm² at 2.33–2.57 Å, Rh–As 1.5 per nm² at 2.45 Å, Rh–B 1.5 per nm² at 2.62 Å", "structure": {"cell_A": [[6.761, 0.0, 0.0], [0.0, 9.561, 0.0], [0.0, 0.0, 60.48]], "symbols": "B As B As B As B As B As B As B As B As B As B As B As B As B As B As B As B As B As B As B As B As B As B As B As B As B As B As B As B As B As B As B As B As B As B As B As B As B As B As B As B As B As B As B As B As B As B As B As B As B As B As B As B As B As B As B As B As O Cu Rh O O Cu Rh O O Cu Rh O O Cu Rh O O Cu Rh O O Cu Rh O O Cu Rh O O Cu Rh O O Cu Rh O O Cu Rh O O Cu Rh O O Cu Rh O O Cu Rh O O Cu Rh O O Cu Rh O O Cu Rh O O Cu Rh O O Cu Rh O O Cu Rh O O Cu Rh O O Cu Rh O O Cu Rh O O Cu Rh O O Cu Rh O O Cu Rh O O Cu Rh O O Cu Rh O O Cu Rh O O Cu Rh O O Cu Rh O", "substrate_atoms": 112, "positions_from_the_learned_potential_A": [[1.69, 2.12, 8.2], [6.76, 1.12, 7.68], [6.76, 4.78, 9.5], [1.69, 3.61, 9.52], [1.69, 2.38, 11.22], [0.0, 1.19, 11.2], [0.0, 0.0, 12.89], [1.69, 3.59, 12.89], [1.69, 2.39, 14.58], [0.0, 1.2, 14.58], [0.0, 0.0, 16.28], [1.69, 3.59, 16.28], [1.69, 2.39, 17.97], [0.0, 1.2, 17.97], [0.0, 4.78, 19.66], [1.69, 3.59, 19.66], [1.69, 2.39, 21.35], [0.0, 1.2, 21.35], [0.0, 0.0, 23.04], [1.69, 3.59, 23.04], [1.69, 2.39, 24.73], [0.0, 1.2, 24.73], [0.0, 0.02, 26.43], [1.7, 3.57, 26.42], [1.69, 2.42, 28.16], [0.02, 1.2, 28.14], [6.68, 0.0, 29.85], [1.68, 3.58, 29.9], [1.69, 6.9, 8.2], [6.76, 5.9, 7.68], [6.76, 9.56, 9.5], [1.69, 8.39, 9.52], [1.69, 7.16, 11.22], [0.0, 5.97, 11.2], [0.0, 4.78, 12.89], [1.69, 8.37, 12.89], [1.69, 7.17, 14.58], [0.0, 5.98, 14.58], [0.0, 4.78, 16.28], [1.69, 8.37, 16.28], [1.69, 7.17, 17.97], [0.0, 5.98, 17.97], [0.0, 9.56, 19.66], [1.69, 8.37, 19.66], [1.69, 7.17, 21.35], [0.0, 5.98, 21.35], [0.0, 4.78, 23.04], [1.69, 8.37, 23.04], [1.69, 7.17, 24.73], [0.0, 5.98, 24.73], [0.02, 4.76, 26.41], [1.68, 8.39, 26.4], [1.67, 7.2, 28.06], [0.03, 5.98, 28.06], [0.0, 4.85, 29.83], [1.69, 8.22, 29.91], [5.07, 2.12, 8.2], [3.38, 1.12, 7.68], [3.38, 4.78, 9.5], [5.07, 3.61, 9.52], [5.07, 2.38, 11.22], [3.38, 1.19, 11.2], [3.38, 0.0, 12.89], [5.07, 3.59, 12.89], [5.07, 2.39, 14.58], [3.38, 1.2, 14.58], [3.38, 0.0, 16.28], [5.07, 3.59, 16.28], [5.07, 2.39, 17.97], [3.38, 1.2, 17.97], [3.38, 4.78, 19.66], [5.07, 3.59, 19.66], [5.07, 2.39, 21.35], [3.38, 1.2, 21.35], [3.38, 0.0, 23.04], [5.07, 3.59, 23.04], [5.07, 2.39, 24.73], [3.38, 1.2, 24.73], [3.37, 9.56, 26.41], [5.07, 3.58, 26.4], [5.06, 2.32, 28.07], [3.36, 1.18, 28.14], [3.37, 9.23, 29.49], [5.02, 3.76, 29.49], [5.07, 6.9, 8.2], [3.38, 5.9, 7.68], [3.38, 9.56, 9.5], [5.07, 8.39, 9.52], [5.07, 7.16, 11.22], [3.38, 5.97, 11.2], [3.38, 4.78, 12.89], [5.07, 8.37, 12.89], [5.07, 7.17, 14.58], [3.38, 5.98, 14.58], [3.38, 4.78, 16.28], [5.07, 8.37, 16.28], [5.07, 7.17, 17.97], [3.38, 5.98, 17.97], [3.38, 9.56, 19.66], [5.07, 8.37, 19.66], [5.07, 7.17, 21.35], [3.38, 5.98, 21.35], [3.38, 4.78, 23.04], [5.07, 8.37, 23.04], [5.07, 7.17, 24.73], [3.38, 5.98, 24.73], [3.37, 4.77, 26.4], [5.07, 8.38, 26.41], [5.08, 7.1, 28.03], [3.34, 6.01, 28.03], [3.33, 4.88, 29.72], [5.09, 8.21, 29.74], [4.68, 1.99, 52.8], [2.53, 3.59, 51.19], [4.84, 3.59, 51.76], [0.76, 3.59, 50.78], [5.26, 5.18, 50.48], [3.7, 2.0, 49.53], [0.29, 2.0, 49.63], [2.09, 2.0, 48.63], [6.63, 3.59, 48.35], [5.07, 3.59, 47.4], [1.68, 3.59, 47.41], [3.5, 3.59, 46.46], [1.29, 5.19, 46.16], [6.48, 1.99, 45.2], [3.1, 2.0, 45.21], [4.92, 2.0, 44.26], [2.71, 3.59, 43.96], [1.14, 3.59, 43.01], [4.52, 3.59, 43.01], [6.33, 3.59, 42.06], [4.13, 5.19, 41.76], [2.56, 1.99, 40.81], [5.94, 2.0, 40.81], [0.99, 2.0, 39.86], [5.54, 3.59, 39.56], [3.98, 3.59, 38.61], [0.6, 3.59, 38.61], [2.41, 3.59, 37.66], [0.2, 5.19, 37.36], [5.4, 2.06, 36.44], [2.03, 2.0, 36.43], [3.84, 2.03, 35.49], [1.64, 3.6, 35.2], [0.01, 3.6, 34.44], [3.42, 3.57, 34.21], [5.27, 3.62, 33.47], [3.0, 5.2, 32.93], [1.63, 2.42, 31.89], [5.82, 2.08, 32.35], [4.76, 3.22, 31.16], [4.68, 5.18, 52.8], [2.53, 6.78, 51.19], [4.84, 6.77, 51.76], [0.76, 6.78, 50.78], [5.26, 8.37, 50.48], [3.7, 5.19, 49.53], [0.29, 5.18, 49.63], [2.09, 5.19, 48.63], [6.63, 6.78, 48.35], [5.07, 6.77, 47.4], [1.68, 6.78, 47.41], [3.5, 6.78, 46.46], [1.29, 8.37, 46.16], [6.48, 5.18, 45.2], [3.1, 5.18, 45.21], [4.92, 5.18, 44.26], [2.71, 6.78, 43.96], [1.14, 6.77, 43.01], [4.52, 6.78, 43.01], [6.33, 6.78, 42.06], [4.13, 8.37, 41.76], [2.56, 5.18, 40.81], [5.94, 5.18, 40.81], [0.99, 5.18, 39.86], [5.54, 6.78, 39.56], [3.98, 6.77, 38.61], [0.6, 6.78, 38.61], [2.41, 6.78, 37.66], [0.2, 8.37, 37.36], [5.41, 5.19, 36.38], [2.03, 5.19, 36.41], [3.84, 5.19, 35.44], [1.59, 6.77, 35.15], [6.75, 6.8, 34.16], [3.42, 6.8, 34.16], [5.16, 6.79, 33.13], [3.0, 8.41, 33.02], [2.41, 6.15, 31.22], [4.79, 5.15, 31.96], [6.59, 5.46, 31.04], [4.68, 8.37, 52.8], [2.53, 0.4, 51.19], [4.84, 0.4, 51.76], [0.76, 0.4, 50.78], [5.26, 1.99, 50.48], [3.7, 8.37, 49.53], [0.29, 8.37, 49.63], [2.09, 8.37, 48.63], [6.63, 0.4, 48.35], [5.07, 0.4, 47.4], [1.68, 0.4, 47.41], [3.5, 0.4, 46.46], [1.29, 2.0, 46.16], [6.48, 8.37, 45.2], [3.1, 8.37, 45.21], [4.92, 8.37, 44.26], [2.71, 0.41, 43.96], [1.14, 0.4, 43.01], [4.52, 0.4, 43.01], [6.33, 0.4, 42.06], [4.13, 2.0, 41.76], [2.56, 8.37, 40.81], [5.94, 8.37, 40.81], [0.99, 8.37, 39.86], [5.54, 0.41, 39.56], [3.98, 0.4, 38.61], [0.6, 0.4, 38.61], [2.41, 0.4, 37.66], [0.2, 2.0, 37.36], [5.39, 8.33, 36.43], [2.03, 8.36, 36.41], [3.84, 8.35, 35.47], [1.68, 0.4, 35.19], [0.1, 0.36, 34.31], [3.45, 0.41, 34.23], [5.29, 0.43, 33.44], [2.9, 1.97, 33.12], [1.28, 8.22, 32.43], [5.63, 8.46, 32.1], [6.43, 0.54, 31.1]], "relaxed_positions_A": [[1.69, 2.12, 8.2], [6.76, 1.12, 7.68], [6.76, 4.78, 9.5], [1.69, 3.61, 9.52], [1.69, 2.38, 11.22], [0.0, 1.19, 11.2], [0.0, 0.0, 12.89], [1.69, 3.59, 12.89], [1.69, 2.39, 14.58], [0.0, 1.2, 14.58], [0.0, 0.0, 16.28], [1.69, 3.59, 16.28], [1.69, 2.39, 17.97], [0.0, 1.2, 17.97], [0.0, 4.78, 19.66], [1.69, 3.59, 19.66], [1.69, 2.39, 21.35], [0.0, 1.2, 21.35], [0.0, 0.0, 23.04], [1.69, 3.59, 23.04], [1.69, 2.39, 24.73], [0.0, 1.2, 24.73], [0.0, 0.02, 26.44], [1.7, 3.57, 26.43], [1.71, 2.41, 28.15], [0.03, 1.2, 28.17], [6.7, -0.02, 29.88], [1.7, 3.58, 29.88], [1.69, 6.9, 8.2], [6.76, 5.9, 7.68], [6.76, 9.56, 9.5], [1.69, 8.39, 9.52], [1.69, 7.16, 11.22], [0.0, 5.97, 11.2], [0.0, 4.78, 12.89], [1.69, 8.37, 12.89], [1.69, 7.17, 14.58], [0.0, 5.98, 14.58], [0.0, 4.78, 16.28], [1.69, 8.37, 16.28], [1.69, 7.17, 17.97], [0.0, 5.98, 17.97], [0.0, 9.56, 19.66], [1.69, 8.37, 19.66], [1.69, 7.17, 21.35], [0.0, 5.98, 21.35], [0.0, 4.78, 23.04], [1.69, 8.37, 23.04], [1.69, 7.17, 24.73], [0.0, 5.98, 24.73], [0.01, 4.77, 26.42], [1.68, 8.39, 26.4], [1.68, 7.19, 28.06], [0.02, 5.98, 28.09], [0.02, 4.82, 29.88], [1.69, 8.22, 29.92], [5.07, 2.12, 8.2], [3.38, 1.12, 7.68], [3.38, 4.78, 9.5], [5.07, 3.61, 9.52], [5.07, 2.38, 11.22], [3.38, 1.19, 11.2], [3.38, 0.0, 12.89], [5.07, 3.59, 12.89], [5.07, 2.39, 14.58], [3.38, 1.2, 14.58], [3.38, 0.0, 16.28], [5.07, 3.59, 16.28], [5.07, 2.39, 17.97], [3.38, 1.2, 17.97], [3.38, 4.78, 19.66], [5.07, 3.59, 19.66], [5.07, 2.39, 21.35], [3.38, 1.2, 21.35], [3.38, 0.0, 23.04], [5.07, 3.59, 23.04], [5.07, 2.39, 24.73], [3.38, 1.2, 24.73], [3.38, 9.55, 26.4], [5.07, 3.57, 26.4], [5.07, 2.34, 28.08], [3.36, 1.17, 28.12], [3.36, 9.23, 29.49], [5.04, 3.75, 29.52], [5.07, 6.9, 8.2], [3.38, 5.9, 7.68], [3.38, 9.56, 9.5], [5.07, 8.39, 9.52], [5.07, 7.16, 11.22], [3.38, 5.97, 11.2], [3.38, 4.78, 12.89], [5.07, 8.37, 12.89], [5.07, 7.17, 14.58], [3.38, 5.98, 14.58], [3.38, 4.78, 16.28], [5.07, 8.37, 16.28], [5.07, 7.17, 17.97], [3.38, 5.98, 17.97], [3.38, 9.56, 19.66], [5.07, 8.37, 19.66], [5.07, 7.17, 21.35], [3.38, 5.98, 21.35], [3.38, 4.78, 23.04], [5.07, 8.37, 23.04], [5.07, 7.17, 24.73], [3.38, 5.98, 24.73], [3.38, 4.77, 26.4], [5.08, 8.37, 26.42], [5.07, 7.11, 28.06], [3.35, 6.0, 28.06], [3.34, 4.9, 29.78], [5.08, 8.25, 29.78], [4.67, 2.02, 52.8], [2.51, 3.61, 51.18], [4.83, 3.61, 51.75], [0.75, 3.61, 50.77], [5.25, 5.2, 50.47], [3.69, 2.02, 49.52], [0.27, 2.02, 49.62], [2.08, 2.02, 48.62], [6.62, 3.61, 48.34], [5.06, 3.61, 47.39], [1.67, 3.61, 47.4], [3.49, 3.61, 46.45], [1.28, 5.21, 46.15], [6.47, 2.02, 45.2], [3.09, 2.02, 45.2], [4.91, 2.02, 44.25], [2.7, 3.62, 43.95], [1.13, 3.61, 43.0], [4.51, 3.61, 43.0], [6.32, 3.61, 42.05], [4.12, 5.21, 41.75], [2.55, 2.02, 40.8], [5.93, 2.02, 40.8], [0.98, 2.02, 39.85], [5.53, 3.62, 39.55], [3.97, 3.61, 38.6], [0.59, 3.61, 38.6], [2.4, 3.61, 37.65], [0.19, 5.21, 37.35], [5.38, 2.06, 36.43], [2.02, 2.02, 36.42], [3.83, 2.05, 35.48], [1.64, 3.62, 35.19], [0.02, 3.7, 34.42], [3.42, 3.59, 34.2], [5.28, 3.66, 33.45], [2.99, 5.22, 32.92], [1.57, 2.47, 31.92], [5.89, 2.08, 32.34], [4.73, 3.15, 31.17], [4.67, 5.2, 52.8], [2.51, 6.8, 51.18], [4.83, 6.8, 51.75], [0.75, 6.8, 50.77], [5.25, 8.39, 50.47], [3.69, 5.21, 49.52], [0.27, 5.21, 49.62], [2.08, 5.21, 48.62], [6.62, 6.8, 48.34], [5.06, 6.8, 47.39], [1.67, 6.8, 47.4], [3.49, 6.8, 46.45], [1.28, 8.4, 46.15], [6.47, 5.2, 45.2], [3.09, 5.21, 45.2], [4.91, 5.2, 44.25], [2.7, 6.8, 43.95], [1.13, 6.8, 43.0], [4.51, 6.8, 43.0], [6.32, 6.8, 42.05], [4.12, 8.4, 41.75], [2.55, 5.2, 40.8], [5.93, 5.21, 40.8], [0.98, 5.2, 39.85], [5.53, 6.8, 39.55], [3.97, 6.8, 38.6], [0.59, 6.8, 38.6], [2.4, 6.8, 37.65], [0.19, 8.4, 37.35], [5.4, 5.21, 36.38], [2.02, 5.21, 36.41], [3.83, 5.21, 35.43], [1.6, 6.79, 35.15], [6.76, 6.77, 34.19], [3.41, 6.81, 34.17], [5.16, 6.77, 33.17], [3.01, 8.43, 33.02], [2.27, 6.13, 31.28], [4.8, 5.19, 31.95], [6.68, 5.45, 31.1], [4.67, 8.39, 52.8], [2.51, 0.42, 51.18], [4.83, 0.42, 51.75], [0.75, 0.42, 50.77], [5.25, 2.02, 50.47], [3.69, 8.39, 49.52], [0.27, 8.39, 49.62], [2.08, 8.39, 48.62], [6.62, 0.43, 48.34], [5.06, 0.42, 47.39], [1.67, 0.43, 47.4], [3.49, 0.42, 46.45], [1.28, 2.02, 46.15], [6.47, 8.39, 45.2], [3.09, 8.39, 45.2], [4.91, 8.39, 44.25], [2.7, 0.43, 43.95], [1.13, 0.42, 43.0], [4.51, 0.43, 43.0], [6.32, 0.42, 42.05], [4.12, 2.02, 41.75], [2.55, 8.39, 40.8], [5.93, 8.39, 40.8], [0.98, 8.39, 39.85], [5.53, 0.43, 39.55], [3.97, 0.42, 38.6], [0.59, 0.43, 38.6], [2.4, 0.42, 37.65], [0.19, 2.02, 37.35], [5.39, 8.37, 36.42], [2.02, 8.39, 36.41], [3.83, 8.37, 35.46], [1.64, 0.42, 35.17], [0.04, 0.34, 34.32], [3.44, 0.44, 34.21], [5.24, 0.45, 33.41], [2.9, 1.99, 33.1], [1.27, 8.24, 32.45], [5.65, 8.39, 32.16], [6.51, 0.49, 31.17]], "largest_force_eV_per_A": 0.05}, "notes_on_the_results": {"warnings": ["Alone, the slab of CuRhO₂ carries a field, by which its bare levels were moved 0.12 eV.", "Alone, the slab of CuRhO₂ has states deep in its gap, as a face that isn't fully reconstructed does. Its bare levels, the dipole and the work may therefore be far from a real surface's, and so may the line-up where the crystals hardly bond.", "The joined cell has next to no gap in r²SCAN, so the offsets depend on how the states there are filled.", "The joined cell has rearranged, moving an atom of O in CuRhO₂ by 2.6 Å, and another search could end elsewhere.", "The crystals have begun to react or mix, and the values include that. These atoms have lost at least half of their shortest bonds to their own crystal, and are bonded to the other: 1 O of CuRhO₂ (from Rh to B).", "Alone, the slab of CuRhO₂ has rearranged, moving an atom of O by 2.4 Å. Its bare levels are that slab's, and the work is measured against it.", "The joined cell is the search's own, and wasn't started again from the lower bare film, so it may not be the lowest. A lower one would have a higher work, and could have another line-up and dipole.", "The comparison with measurements had each search's own bare slabs and joined cell, so it doesn't test a work that is found this way."]}, "run_times": ["structure search with the learned potential PET-MAD and D3 (232 atoms): 493 s on 16 vCPUs (AMD EPYC).", "r²SCAN+rVV10 potentials and edges of a bulk crystal in our DFT code, 2 runs (2 to 4 atoms): 4 to 7 s each on 16 vCPUs (AMD EPYC).", "HSE06 band edges of a bulk crystal in our DFT code, 2 runs (2 to 4 atoms): 7 to 8 s each on 16 vCPUs (AMD EPYC, Intel Xeon).", "r²SCAN+rVV10 relaxation of a slab in our DFT code, 3 runs (112 to 232 atoms): 106 to 960 s each on 16 vCPUs (AMD EPYC).", "r²SCAN+rVV10 single point of a slab in our DFT code, 3 runs (112 to 232 atoms): 68 to 382 s each on 16 vCPUs (AMD EPYC).", "r²SCAN+rVV10 relaxation of the film that starts from the table's slab in our DFT code (120 atoms): 207 s on 16 vCPUs (Intel Xeon).", "r²SCAN+rVV10 single point of the film that starts from the table's slab in our DFT code (120 atoms): 226 s on 16 vCPUs (Intel Xeon).", "HSE06 band edges of BAs, at listed points and over the zone, in our DFT code (2 atoms): 9 s on 16 vCPUs (AMD EPYC).", "HSE06 band edges of CuRhO₂, at listed points and over the zone, in our DFT code (4 atoms): 11 s on 16 vCPUs (AMD EPYC)."]}